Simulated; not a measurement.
{"formula": "LuRuO4", "space_group": "P2_1/c", "property": "magnetic ordering temperature, exchange couplings and magnons", "method": {"name": "r²SCAN linear response, with a classical Monte Carlo", "program": "The DFT code and UppASD 6.0.2", "known_error": "On insulators it came within a fifth of the measured ordering temperature for 10 of 16 in our first test, but within a quarter for only 3 of 11 in a second, where it gave 0.5 to 5 times the measured one."}, "notes": ["The spins are turned slightly, with all the electrons free to relax, and the energy is mapped on E = −Σ J e·e over pairs of unit vectors, so a positive J favours parallel spins.", "The magnons are from linear spin-wave theory without anisotropy.", "The response is on a k-mesh of 70 points, with 492 empty bands and a smearing of 0.05 eV.", "The Curie–Weiss temperature is much rougher than an ordering temperature, and can have the wrong sign where couplings compete.", "A coupling's neighbours are the number of such pairs that an atom of its first site has, on average.", "With the same couplings, quantum spins S would have mean-field and Curie–Weiss temperatures (S + 1)/S times as large as these classical ones.", "An element's sites are numbered as they come in the structure.", "The remaining notes are on the crystal's structure and ground state.", "r²SCAN can choose the wrong magnetic order, or give one to a crystal that really has none."], "caution": "The crystal's structure or ground state is in some doubt; see the notes after the results.", "values": {"neel_temperature_K": 254, "mean_field_temperature_K": 523, "curie_weiss_temperature_K": -622, "model_keeps_the_order": true, "magnon_bandwidth_meV": 110, "fastest_magnon_speed_km_per_s": 41, "slowest_magnon_speed_km_per_s": 13, "mean_spins_with_what_they_induce_μB": {"Ru": 2.52}, "chief_couplings": [{"pair": "Ru–Ru", "distance_Å": 3.56, "neighbours": 2, "spins": "opposed", "J_meV": -46.2}, {"pair": "Ru–Ru", "distance_Å": 3.66, "neighbours": 2, "spins": "opposed", "J_meV": -26.3}, {"pair": "Ru–Ru", "distance_Å": 4.91, "neighbours": 1, "spins": "parallel", "J_meV": -4.3}, {"pair": "Ru–Ru", "distance_Å": 5.21, "neighbours": 2, "spins": "parallel", "J_meV": -3.3}, {"pair": "Ru–Ru", "distance_Å": 5.29, "neighbours": 1, "spins": "parallel", "J_meV": -3.4}, {"pair": "Ru–Ru", "distance_Å": 5.87, "neighbours": 1, "spins": "opposed", "J_meV": -0.9}, {"pair": "Ru–Ru", "distance_Å": 7.3, "neighbours": 2, "spins": "parallel", "J_meV": 1.9}]}, "structure": {"cell": {"a": 7.408, "b": 5.214, "c": 7.298, "beta": 98.72}, "sites": [["Lu", "4e", 0.1527, 0.2176, 0.3892], ["Ru", "4e", 0.337, 0.729, 0.1959], ["O", "4e", 0.1078, 0.5205, 0.176], ["O", "4e", 0.1874, 0.0128, 0.1174], ["O", "4e", 0.3296, 0.6255, 0.9416], ["O", "4e", 0.4341, 0.1025, 0.8055]], "relaxed_in": "r²SCAN", "starting_structure": "a guess, made by putting other elements into another crystal's structure, and relaxing or resizing it with learned potentials"}, "ground_state": {"method": "r²SCAN", "program": "dft", "energy_above_hull_meV_per_atom": 0, "magnetic_order": "antiferromagnetic"}, "notes_on_the_results": {"notes": ["In this calculation it is an insulator. The moment on O2 (0.15 μB) counts as induced, and not as a spin.", "All of one atom's couplings add up to: Ru +135 meV. In such a sum each counts as positive where it favours this order. The model fades them out between 7 and 14 Å, and each sum is of the faded ones, though the chief couplings are given whole. In the model, parallel spins lie 148 meV per spin above this order, with the structure held.", "In the model this order is stable against every small turn, so no spiral, canting or other order lies lower.", "The remaining notes are on the crystal's structure and ground state.", "Without a U, the gap in r²SCAN of a compound with moments on an open d shell can be several times too narrow.", "The ground state leaves out spin–orbit coupling, which is strong on Ru, and can change or remove the moments, and with them the order and any gap."]}, "run_times": {"this_property": ["r²SCAN single point (48 atoms, 36 k-points, spin-polarised, light settings): 19 s on 16 vCPUs (AMD EPYC).", "r²SCAN single point with exchange couplings (48 atoms, 70 k-points, spin-polarised): 42 min on 32 vCPUs (AMD EPYC).", "UppASD, classical Heisenberg Monte Carlo temperature scan with the model's ground state and spin waves (8 spins and 640 couplings per cell, supercells of some thousands of spins): 56 s on 16 vCPUs (AMD EPYC).", "Together these used 23 vCPU-hours."]}}